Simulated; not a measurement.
{"reaction": "NbCp(CO)4 + N2H4 → Nb(NH2NH)(CO)4 + CpH", "what": "Protolysis in the gas: the NH2NH of N2H4 takes the place of Cp on Nb, and that leaves with its H.", "abbreviations": {"CpH": "cyclopentadiene, C5H6", "Cp": "cyclopentadienyl, C5H5"}, "about": "One reaction of two uncharged molecules in the gas. The first is a precursor for atomic layer or chemical vapour deposition, a fragment of one or the product of its earlier exchanges, and the other a co-reactant, etchant, by-product or radical that it may meet. Such reactions run where doses overlap, and are only analogues of those on a surface. The reaction was listed by rule, so the same pair may react faster in another way, and its molecules may never have been made. Each is taken as a monomer, though some, such as BH3 and many of Al's, dimerise. Formulas show which atoms are joined, and no multiple bonds.", "method": {"program": "PySCF 2.15.1, in Gaussian basis sets with density fitting. Elements beyond Kr have scalar-relativistic core potentials, and lighter ones no relativity.", "search": "The learned potential OrbMol-v2 searched each molecule's shapes, conformers and spins. It sought the path from random guesses with the bonds half made, and by drawing the free molecules together, and followed each saddle down on both sides. Isomers of one complex are taken to interconvert freely.", "structures": "The lowest few forms of each molecule and the lowest path's saddles were relaxed in ωB97X-D3(BJ), in def2-TZVP with def2-SVP on C and H. So were that path's intermediates, and the reactants' complex and the deepest one where the potential binds them by over 34 kJ/mol, in one whole spin. That functional also gave the harmonic vibrations (by finite differences), the dipoles, the Mayer bond orders and the Hirshfeld charges, whose free atoms are spherical, spin-restricted Hartree–Fock ones.", "energies": "Single points on those structures in def2-TZVPD, with no counterpoise correction. ωB97M-V is the main method, and each molecule has the spin that is lowest in it. Open shells are unrestricted, and so is a singlet saddle, pair's complex or molecule with a partly filled d shell, where ωB97X-D3(BJ) finds that lower. Those states were tested for stability only in that functional, from which the others start. The d⁰ molecules of Cr, Ru and Os were tested too, unless a doubt says otherwise, but are taken as open shells only where all four functionals prefer that by 8 kJ/mol or more, since exact exchange favours it. Other singlet molecules are restricted and untested. r²SCAN has no exact exchange, and usually puts barriers too low. Spin–orbit coupling is left out, but for the levels of free O, OH and halogen atoms, which are from separate first-order PBE0 runs in our DFT code.", "thermal_terms": "Ideal gases at 1 bar, of rigid rotors with unscaled harmonic vibrations, each in one conformer. The entropy of modes under about 100 cm⁻¹ is damped by Grimme's formula. All the methods share these terms.", "rates": "Transition-state theory from the free reactants over each saddle, with Eckart's tunnelling. That is in series with their meeting, as hard spheres 5 Å across, and with the products' parting, by detailed balance with such a meeting (or for a single product, with its falling apart at kT/h). They're forward rates, in the limit of high pressure, with any complex in a steady state. An error of 10 kJ/mol changes one eightfold at 300 °C. The shared entropies' error can be tenfold too, and isn't in the spread."}, "known_errors": ["Against measurements on small molecules, ωB97M-V missed three of our five marks. Its reaction enthalpies are off by 7 kJ/mol on average (8%) in 27 cases with no transition metal, which passed, and by 20 (24%) in 14 with one, which missed. Its 16 rates of abstraction are off threefold on average, which passed. Its 12 other rates are off twentyfold, and their changes between like cases by 106%, which missed. The worst are its only two of transition metals: Ti(NMe2)4 with NH3 is ten million times too slow, for no known reason, and Fe(CO)4 with H2, which changes spin, 20,000 times too fast. Its 20 activation energies are off by 7 kJ/mol (42%), which missed. In that order CCSD(T), which lacks that Ti case, is off by 6%, 16%, elevenfold, eightfold and 21%. Four more cases have no calculated rate. Nearly all the rates are of silanes and germanes, and none is of Mo, W, Ru, Rh or Ir, nor of an exchange between centres, a silylation, an addition to an oxo or a transfer of O.", "In 47 random cases with a rate, most of them small, a separate search from other random starts gave one over ten times higher in 1 (2%), by 300,000 times, and over ten times lower in 2.", "DFT refines only the potential's lowest saddle for a stage, unless that fails. "], "molecules": {"NbCp(CO)4": {"spin": "singlet", "reacting_bonds": ["Nb–C 2.38 Å, order 0.40; summed over that group's 5 donor atoms, 1.92"], "charges_e": ["Nb +0.33"], "dipole_D": 3.51, "symmetry_number": 1}, "N2H4": {"spin": "singlet", "reacting_bonds": ["H–N 1.02 Å, order 0.99"], "dipole_D": 2.04, "symmetry_number": 2}, "Nb(NH2NH)(CO)4": {"spin": "singlet", "reacting_bonds": ["Nb–N 2.01 Å, order 0.74; summed over that group's 2 donor atoms, 1.11"], "charges_e": ["Nb +0.41"], "dipole_D": 5.88, "symmetry_number": 1}, "CpH": {"spin": "singlet", "reacting_bonds": ["H–C 1.11 Å, order 0.92"], "dipole_D": 0.49, "symmetry_number": 2}}, "reaction_enthalpy_at_298_K_kJ_mol": {"ωB97M-V": 143.3, "PW6B95-D3(BJ)": 144.2, "PBE0-D3(BJ)": 137.3, "r²SCAN-D4": 121.5, "range": "22.7 kJ/mol, 17% of their mean size", "signs": "agree"}, "of_which_zero_point_kJ_mol": -5.2, "reaction_entropy_at_298_K_J_mol_K": 19.4, "ωB97M-V_reaction_free_energy_at_1_bar_kJ_mol": {"100 °C": 136.0, "200 °C": 134.0, "300 °C": 131.9, "400 °C": 129.8}, "paths": [{"whole_spin": "singlet", "tries": 264, "path": "The lowest found. A lower one may exist.", "stages": [{"saddle_between": "the reactants' complex and the products' complex, by descents on the potential, whose saddle is like this one", "imaginary_mode_cm-1": "1049i", "enthalpy_over_the_free_reactants_at_298_K_kJ_mol": {"ωB97M-V": 140.2, "PW6B95-D3(BJ)": 134.0, "PBE0-D3(BJ)": 114.7, "r²SCAN-D4": 95.7, "range": "44.5 kJ/mol, 37% of their mean size", "signs": "agree"}, "of_which_zero_point_kJ_mol": -9.0, "entropy_at_298_K_J_mol_K": -182.2, "parting": ["Nb–C 2.74 Å, order 0.33; summed over that group's 5 donor atoms, 0.63", "H–N 1.45 Å, order 0.26"], "forming": ["Nb–N 2.18 Å, order 0.57; summed over that group's 2 donor atoms, 1.01", "H–C 1.29 Å, order 0.60"], "charge_on_the_first_reactants_atoms_e": -0.1, "structure_Å": "Nb 0.00 0.00 0.00; C 0.29 2.65 2.12; H -0.19 3.55 1.74; C 0.01 2.03 3.32; H -0.72 2.35 4.06; C 0.82 0.80 3.41; H 1.13 0.37 4.36; C 1.71 0.84 2.26; H 2.53 0.15 2.07; C 1.34 1.91 1.45; H 1.88 2.26 0.57; C 1.92 -0.06 -0.85; O 2.98 -0.06 -1.28; C 0.04 1.38 -1.61; O 0.01 2.10 -2.50; C 0.43 -1.95 -0.48; O 0.63 -3.05 -0.74; C -1.37 -0.65 -1.38; O -2.13 -1.01 -2.16; N -0.82 -0.70 1.89; H -1.33 -1.55 2.09; H -0.01 -0.06 2.90; N -1.71 0.33 1.44; H -2.66 0.02 1.25; H -1.71 1.11 2.10"}], "lowest_complexes_found": [{"what": "the products' complex", "enthalpy_over_the_free_reactants_at_298_K_kJ_mol": {"ωB97M-V": 129.2, "PW6B95-D3(BJ)": 125.0, "PBE0-D3(BJ)": 119.1, "r²SCAN-D4": 100.0, "range": "29.2 kJ/mol, 25% of their mean size", "signs": "agree"}, "entropy_at_298_K_J_mol_K": -165.2, "parting": ["Nb–C 2.88 Å, order 0.20; summed over that group's 5 donor atoms, 0.39", "H–N 2.93 Å, order 0.00"], "forming": ["Nb–N 2.15 Å, order 0.76; summed over that group's 2 donor atoms, 1.21", "H–C 1.10 Å, order 0.92"], "charge_on_the_first_reactants_atoms_e": 0.08}]}], "rates": {"°C": [100, 200, 300, 400], "log10_rate_constant_cm3_per_molecule_and_s": {"ωB97M-V": [-35.6, -31.3, -28.4, -26.4], "PW6B95-D3(BJ)": [-34.7, -30.6, -27.8, -25.9], "PBE0-D3(BJ)": [-32.0, -28.4, -26.1, -24.4], "r²SCAN-D4": [-29.3, -26.3, -24.3, -22.9], "range": [6.3, 5.0, 4.1, 3.5]}, "ωB97M-V_log10_chance_per_collision": [-26.2, -21.9, -19.1, -17.1], "ωB97M-V_limited_at_300_°C_by": "a saddle", "ωB97M-V_tunnelling_factor_at_the_highest_saddle": [1.0, 1.0, 1.0, 1.0]}, "run_times": ["search over shapes, conformers and spins, with the learned potential OrbMol-v2, 4 runs (6 to 19 atoms): 16 to 200 s each on 4 vCPUs (AMD EPYC).", "ωB97X-D3(BJ) relaxations and vibrations, and single points in four functionals, in PySCF, 2 runs (14 to 19 atoms): 4,297 to 5,214 s each on 16 vCPUs (AMD EPYC).", "ωB97X-D3(BJ) relaxations and vibrations, and single points in four functionals, in PySCF, 2 runs (6 to 11 atoms): 35 to 154 s each on 4 vCPUs (AMD EPYC).", "search for a reaction's path, with the learned potential OrbMol-v2, 3 runs (25 atoms): 1,489 to 2,156 s each on 16 vCPUs (AMD EPYC).", "ωB97X-D3(BJ) saddle search and vibrations, and single points in four functionals, in PySCF (25 atoms): 3,034 s on 16 vCPUs (AMD EPYC).", "ωB97X-D3(BJ) relaxation of a complex, its vibrations, and single points in four functionals, in PySCF (25 atoms): 8,133 s on 16 vCPUs (AMD EPYC)."]}